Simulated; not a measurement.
{"reaction": "MoOF4 + Si(NH2)(OSiH3)3 → Mo(NHSi(OSiH3)3)(OH)F4", "site": "Si(NH2)(OSiH3)3 stands for an amino group on oxide. The surface is silicon oxynitride.", "what": "Addition across Mo=O. It breaks H–N, and makes Mo–N and H–O.", "about": "In area-selective deposition, unwanted growth often starts at a few sites or flaws of the surface that should stay bare. This is one first reaction at such a site, of a precursor, a fragment of one, an inhibitor, a co-reactant or a by-product. The second reactant is a small molecule that stands for one site of a surface, and its other groups only cap the bonds that would go on into the solid. It's free in the gas, so it lacks the solid's stiffness, crowding and neighbouring sites, and a cap that bends round and binds can set a value or a trend. Each molecule is taken as a monomer, though some dimerise, as many of Al's do. The entropies and rates are those of two free molecules, so they don't give a chance of sticking to a surface. The reaction was listed by rule, so the same pair may react faster in another way, and its molecules may never have been made. A complex may be held by a cap, and needn't be the lowest. Formulas show which atoms were joined at the start, and no multiple bonds.", "method": {"program": "PySCF 2.15.1, in Gaussian basis sets with density fitting. Elements beyond Kr have scalar-relativistic core potentials, and lighter ones no relativity.", "search": "The learned potential OrbMol-v2 searched each molecule's shapes, conformers and spins. It sought the path from random guesses with the bonds half made, and by drawing the free molecules together, and followed each saddle down on both sides. Isomers of one complex are taken to interconvert freely.", "structures": "The lowest few forms of each molecule and the lowest path's saddles were relaxed in ωB97X-D3(BJ), in def2-TZVP with def2-SVP on C and H. So were that path's intermediates, and the reactants' complex and the deepest one where the potential binds them by over 34 kJ/mol, in one whole spin. That functional also gave the harmonic vibrations (by finite differences), the dipoles, the Mayer bond orders and the Hirshfeld charges, whose free atoms are spherical, spin-restricted Hartree–Fock ones.", "energies": "Single points on those structures in def2-TZVPD, with no counterpoise correction. ωB97M-V is the main method, and each molecule has the spin that is lowest in it. Open shells are unrestricted, and so is a singlet saddle, pair's complex or molecule with a partly filled d shell, where ωB97X-D3(BJ) finds that lower. Those states were tested for stability only in that functional, from which the others start. The d⁰ molecules of Cr, Ru and Os were tested too, unless a doubt says otherwise, but are taken as open shells only where all four functionals prefer that by 8 kJ/mol or more, since exact exchange favours it. Other singlet molecules are restricted and untested. r²SCAN has no exact exchange, and usually puts barriers too low. Spin–orbit coupling is left out, but for the levels of free O, OH and halogen atoms, which are from separate first-order PBE0 runs in our DFT code.", "thermal_terms": "Ideal gases at 1 bar, of rigid rotors with unscaled harmonic vibrations, each in one conformer. The entropy of modes under about 100 cm⁻¹ is damped by Grimme's formula. All the methods share these terms.", "rates": "Transition-state theory from the free reactants over each saddle, with Eckart's tunnelling. That is in series with their meeting, as hard spheres 5 Å across, and with the products' parting, by detailed balance with such a meeting (or for a single product, with its falling apart at kT/h). They're forward rates, in the limit of high pressure, with any complex in a steady state. An error of 10 kJ/mol changes one eightfold at 300 °C. The shared entropies' error can be tenfold too, and isn't in the spread."}, "known_errors": ["Against measurements on small molecules, ωB97M-V missed three of our five marks. Its reaction enthalpies are off by 7 kJ/mol on average (8%) in 27 cases with no transition metal, which passed, and by 20 (24%) in 14 with one, which missed. Its 16 rates of abstraction are off threefold on average, which passed. Its 12 other rates are off twentyfold, and their changes between like cases by 106%, which missed. The worst are its only two of transition metals: Ti(NMe2)4 with NH3 is ten million times too slow, for no known reason, and Fe(CO)4 with H2, which changes spin, 20,000 times too fast. Its 20 activation energies are off by 7 kJ/mol (42%), which missed. In that order CCSD(T), which lacks that Ti case, is off by 6%, 16%, elevenfold, eightfold and 21%. Four more cases have no calculated rate. Nearly all the rates are of silanes and germanes, and none is of Mo, W, Ru, Rh or Ir, nor of an exchange between centres, a silylation, an addition to an oxo or a transfer of O.", "In 47 random cases with a rate, most of them small, a separate search from other random starts gave one over ten times higher in 1 (2%), by 300,000 times, and over ten times lower in 2.", "DFT refines only the potential's lowest saddle for a stage, unless that fails. ", "No site's model was checked against a measurement on a surface. So a small difference between two sites may be chance."], "molecules": {"MoOF4": {"spin": "singlet", "charges_e": ["Mo +1.13"], "dipole_D": 0.24, "symmetry_number": 4}, "Si(NH2)(OSiH3)3": {"spin": "singlet", "reacting_bonds": ["H–N 1.01 Å, order 0.93"], "dipole_D": 1.16, "symmetry_number": 1}, "Mo(NHSi(OSiH3)3)(OH)F4": {"spin": "singlet", "reacting_bonds": ["Mo–N 1.94 Å, order 1.15", "H–O 0.98 Å, order 0.90"], "charges_e": ["Mo +1.06"], "dipole_D": 6.32, "symmetry_number": 1}}, "the_parted_bond_in_the_product": "H–N 2.70 Å, order 0.00", "reaction_enthalpy_at_298_K_kJ_mol": {"ωB97M-V": 53.2, "PW6B95-D3(BJ)": 41.5, "PBE0-D3(BJ)": 40.0, "r²SCAN-D4": 30.9, "range": "22.3 kJ/mol, 54% of their mean size", "signs": "agree"}, "of_which_zero_point_kJ_mol": 5.5, "reaction_entropy_at_298_K_J_mol_K": -201.5, "ωB97M-V_reaction_free_energy_at_1_bar_kJ_mol": {"100 °C": 129.0, "200 °C": 149.9, "300 °C": 170.7, "400 °C": 191.4}, "paths": [{"whole_spin": "singlet", "tries": 200, "path": "The lowest found. A lower one may exist.", "stages": [{"saddle_between": "the reactants' complex and the product, by descents on the potential, whose saddle is like this one", "imaginary_mode_cm-1": "1306i", "enthalpy_over_the_free_reactants_at_298_K_kJ_mol": {"ωB97M-V": 135.9, "PW6B95-D3(BJ)": 126.8, "PBE0-D3(BJ)": 126.0, "r²SCAN-D4": 110.3, "range": "25.6 kJ/mol, 21% of their mean size", "signs": "agree"}, "of_which_zero_point_kJ_mol": -3.1, "entropy_at_298_K_J_mol_K": -207.4, "parting": ["H–N 1.46 Å, order 0.23"], "forming": ["Mo–N 2.11 Å, order 0.82", "H–O 1.11 Å, order 0.62"], "charge_on_the_first_reactants_atoms_e": 0.03, "structure_Å": "Mo 0.00 0.00 0.00; F 0.11 -1.59 -0.92; F -1.69 0.70 -0.12; F 0.41 0.74 -1.63; F -0.77 -0.97 1.39; O 0.81 1.28 0.90; N 1.86 -0.73 0.67; H 1.75 0.69 0.96; H 2.33 -1.26 -0.07; Si 2.07 -1.50 2.21; O 1.51 -0.46 3.31; Si 0.24 -0.12 4.30; H -0.62 0.90 3.66; H -0.54 -1.36 4.56; H 0.78 0.40 5.58; O 1.33 -2.93 2.32; Si 0.01 -3.89 2.09; H 0.42 -5.27 2.45; H -0.41 -3.85 0.67; H -1.10 -3.46 2.97; O 3.65 -1.75 2.42; Si 4.52 -2.90 3.21; H 3.93 -3.15 4.55; H 5.91 -2.41 3.35; H 4.52 -4.17 2.43"}]}], "rates": {"°C": [100, 200, 300, 400], "log10_rate_constant_cm3_per_molecule_and_s": {"ωB97M-V": [-35.8, -31.9, -29.3, -27.4], "PW6B95-D3(BJ)": [-34.5, -30.9, -28.5, -26.7], "PBE0-D3(BJ)": [-34.4, -30.8, -28.4, -26.7], "r²SCAN-D4": [-32.2, -29.1, -27.0, -25.4], "range": [3.6, 2.8, 2.3, 2.0]}, "ωB97M-V_log10_chance_per_collision": [-26.2, -22.3, -19.8, -17.9], "ωB97M-V_limited_at_300_°C_by": "a saddle", "ωB97M-V_tunnelling_factor_at_the_highest_saddle": [3.7, 2.1, 1.6, 1.4]}, "run_times": ["search over shapes, conformers and spins, with the learned potential OrbMol-v2, 2 runs (6 to 19 atoms): 22 to 65 s each on 4 vCPUs (AMD EPYC, Intel Xeon).", "ωB97X-D3(BJ) relaxations and vibrations, and single points in four functionals, in PySCF (6 atoms): 175 s on 8 vCPUs (AMD EPYC).", "ωB97X-D3(BJ) relaxations and vibrations, and single points in four functionals, in PySCF (19 atoms): 1,183 s on 16 vCPUs (AMD EPYC).", "search over shapes, conformers and spins, with the learned potential OrbMol-v2 (25 atoms): 230 s on 16 vCPUs (AMD EPYC).", "ωB97X-D3(BJ) relaxations and vibrations, and single points in four functionals, in PySCF (25 atoms): 6,269 s on 32 vCPUs (AMD EPYC).", "search for a reaction's path, with the learned potential OrbMol-v2, 2 runs (25 atoms): 528 to 1,351 s each on 16 vCPUs (AMD EPYC, Intel Xeon).", "ωB97X-D3(BJ) saddle search and vibrations, and single points in four functionals, in PySCF (25 atoms): 5,190 s on 32 vCPUs (AMD EPYC).", "ωB97X-D3(BJ) relaxation of a complex, its vibrations, and single points in four functionals, in PySCF (25 atoms): 4,810 s on 32 vCPUs (AMD EPYC)."]}